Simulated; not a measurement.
{"formula": "FrTiSe2", "space_group": "C2/c", "property": "a calculation that gave no result", "of": {"calculation": "a fit to the energies of spin orders", "settings": {"transition": "Néel"}}, "method": {"name": "a fit to the energies of spin orders, for the crystal as relaxed in r²SCAN+rVV10", "program": "The DFT code for the ground state"}, "notes": ["The remaining notes are on the crystal's structure and ground state.", "Nearly all the compounds of Fr from which the hull is built are copies of like elements' compounds, so a missing competing phase is likelier than usual.", "Without a U, the gap in r²SCAN+rVV10 of a compound with moments on an open d shell can be several times too narrow.", "r²SCAN+rVV10 can choose the wrong magnetic order, or give one to a crystal that really has none."], "caution": "The crystal's structure or ground state is in some doubt; see the notes after the results.", "structure": {"cell": {"a": 7.786, "b": 12.942, "c": 6.129, "beta": 112.69}, "sites": [["Fr", "4e", 0, 0.1489, 0.25], ["Ti", "4e", 0, 0.5028, 0.25], ["Se", "8f", 0.1916, 0.3965, 0.0994]], "relaxed_in": "r²SCAN+rVV10", "starting_structure": "a guess, made by putting other elements into another crystal's structure, with its cell estimated from like compounds, by learned potentials and a fit to DFT's volumes"}, "ground_state": {"method": "r²SCAN+rVV10", "program": "dft", "energy_above_hull_meV_per_atom": 0, "magnetic_order": "antiferromagnetic", "kind_of_order_is_decided_in_this_method": false}, "notes_on_the_results": {"notes": ["The calculation in r²SCAN+rVV10 gave no ordering temperature. The couplings were to be fitted to the energies of collinear orders. 11 runs were made, in cells of up to 16 atoms, of which 5 are left out, for moments that changed their sizes or directions. The k-meshes have 32 to 80 points. That leaves too few to fix the couplings, so there are no values. Spins that turn over or change size with their order don't follow a Heisenberg model.", "The remaining notes are on the crystal's structure and ground state.", "The magnetic order is undecided, since the lowest states are too close to rank with confidence."]}, "run_times": {"this_calculation": ["r²SCAN+rVV10 single point, 13 runs (16 atoms, spin-polarised): from 27 s to 79 s (both of those: 40 k-points) on 16 vCPUs, summing to 12 min.", "r²SCAN+rVV10 single point, 3 runs (8 atoms, 80 k-points, spin-polarised): 94 s to 4.2 min each on 4 vCPUs (Intel Xeon), summing to 8.1 min.", "Together these used 3.7 vCPU-hours."]}}